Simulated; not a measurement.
{"series": "Adsorption of Mo(CO)6 on the Cl-ended (100) faces of Si and Ge", "what_changes": "the share of Ge", "about": "These values are gathered from the members' own records, and the series may have further members that aren't given here. A pair of members is compared in the methods that have both. The methods disagree on it if two put it in opposite orders, each by more than any stated margin, and it's otherwise too close to tell if one is within that margin. Signs are counted likewise. A percentage is null where the mean size is within the margin. Agreement between methods doesn't show that they're right.", "quantities": [{"quantity": "adsorption energy, in eV", "methods_and_checks": ["Plane-wave PAW DFT, with one adsorbate in a periodic slab's cell. A learned potential proposed the poses, r²SCAN+rVV10 relaxed the best, and the other functionals took its lowest structure, which they relaxed again on metals and left as it was elsewhere, so another form may be lower in them. Each value is for the lowest structure found in which the adsorbate stays whole, counted from the clean slab and the free adsorbate, and is negative for binding. A member that reacted in every start, or in effect in its lowest structure, is missing. Reactions weren't searched for and no barrier was calculated, so a member with no remark on a lower product may be only metastable too. Members can also differ in their cell, as each one's coverage shows, and unlike surfaces in their slab's thickness and in how fully they're ended."], "members": [{"member": "Si(100)-(2×1), with one Cl on each dimer atom", "note": "0.8 per nm²; no bond to the surface; its class is unchecked against measurements", "r²SCAN+rVV10": -0.33, "rev-vdW-DF2": -0.27, "RPBE-D3": -0.31, "HSE06-D3": -0.38, "ωB97M-V": -0.36}, {"member": "Si₀.₅Ge₀.₅(100)-(2×1), with one Cl on each dimer atom", "note": "0.8 per nm²; no bond to the surface, reaching below the outermost atoms; its class is unchecked against measurements", "r²SCAN+rVV10": -0.46, "rev-vdW-DF2": -0.31, "RPBE-D3": -0.29, "HSE06-D3": -0.48, "ωB97M-V": -0.57}, {"member": "Ge(100)-(2×1), with one Cl on each dimer atom", "note": "0.8 per nm²; no bond to the surface, reaching below the outermost atoms; its class is unchecked against measurements", "r²SCAN+rVV10": -0.49, "rev-vdW-DF2": -0.31, "RPBE-D3": -0.3, "HSE06-D3": -0.5, "ωB97M-V": -0.59}], "agreement": {"margin": 0.05, "all methods": {"on_each_member's_sign": {"agree": 3, "disagree": 0}, "on_each_pair's_order": {"agree": 0, "disagree": 0, "too_close_to_tell": 3}}, "rev-vdW-DF2 against r²SCAN+rVV10": {"on_each_member's_sign": {"agree": 3, "disagree": 0}, "on_each_pair's_order": {"agree": 0, "disagree": 0, "too_close_to_tell": 3}, "mean_difference": 0.13, "mean_absolute_difference_as_percent_of_the_mean_size": 30.5, "mean_absolute_difference_in_changes_between_members_as_percent_of_their_mean_size": 75.0}, "RPBE-D3 against r²SCAN+rVV10": {"on_each_member's_sign": {"agree": 3, "disagree": 0}, "on_each_pair's_order": {"agree": 0, "disagree": 0, "too_close_to_tell": 3}, "mean_difference": 0.127, "mean_absolute_difference_as_percent_of_the_mean_size": 29.7, "mean_absolute_difference_in_changes_between_members_as_percent_of_their_mean_size": 106.3}, "HSE06-D3 against r²SCAN+rVV10": {"on_each_member's_sign": {"agree": 3, "disagree": 0}, "on_each_pair's_order": {"agree": 2, "disagree": 0, "too_close_to_tell": 1}, "mean_difference": -0.0267, "mean_absolute_difference_as_percent_of_the_mean_size": 6.2, "mean_absolute_difference_in_changes_between_members_as_percent_of_their_mean_size": 25.0}, "ωB97M-V against r²SCAN+rVV10": {"on_each_member's_sign": {"agree": 3, "disagree": 0}, "on_each_pair's_order": {"agree": 2, "disagree": 0, "too_close_to_tell": 1}, "mean_difference": -0.08, "mean_absolute_difference_as_percent_of_the_mean_size": 18.7, "mean_absolute_difference_in_changes_between_members_as_percent_of_their_mean_size": 50.0}}}]}